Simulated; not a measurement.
{"formula": "Fr2ZnSe2", "space_group": "Ibam", "property": "relaxed structure and formation energy", "method": {"name": "r²SCAN+rVV10", "program": "dft", "known_error": "On compounds with a large volume per atom in our tests, it missed measured formation enthalpies by 0.06 eV per atom and volumes by 1.7% on average."}, "notes": ["A learned potential took the relaxation's first steps, and DFT finished it. No distortion of lower symmetry was looked for, except any that an order of spins or orbitals brings, so the crystal may be unstable against one.", "The values with spin–orbit coupling rest on a further run, with no atom moved. All the others leave it out.", "The hull is built from a list of measured and predicted phases of these elements, in the same method. Most of those were relaxed by a learned potential and then loosely by DFT, which in a few left the potential's cell as it was.", "Our list of phases has no other structure of this formula, so none was compared.", "Nearly all the compounds of Fr from which the hull is built are copies of like elements' compounds, so a missing competing phase is likelier than usual.", "Francium has no stable isotope, so this crystal is radioactive.", "The gap in r²SCAN+rVV10 is typically 20 to 30% too narrow, by our tests."], "structure": {"cell": {"a": 7.497, "b": 14.561, "c": 6.671}, "sites": [["Fr", "8j", 0.1693, 0.351, 0], ["Zn", "4a", 0, 0, 0.25], ["Se", "8j", 0.1721, 0.0929, 0]], "relaxed_in": "r²SCAN+rVV10", "before_relaxation": {"source": "a guess, made by putting other elements into another crystal's structure, with its cell estimated from like compounds, by learned potentials and a fit to DFT's volumes", "space_group": "Ibam", "cell": {"a": 7.57, "b": 14.564, "c": 6.782}, "sites": [["Fr", "8j", 0.1678, 0.3529, 0], ["Zn", "4a", 0, 0, 0.25], ["Se", "8j", 0.1738, 0.0946, 0]]}}, "values": {"formation_energy_eV_per_atom": -1.199, "energy_above_hull_meV_per_atom": 0, "band_gap_eV": 2.27, "gap_is_direct": false, "least_direct_gap_eV": 2.39, "density_g_per_cm3": 6.11, "volume_Å3_per_atom": 36.41, "magnetic_order": "none", "formation_energy_with_spin_orbit_eV_per_atom": -1.203, "band_gap_with_spin_orbit_eV": 2.22, "least_direct_gap_with_spin_orbit_eV": 2.27, "dimensions_of_bonding": 3, "is_polar": false, "nearest_neighbours_Å": {"Zn–Se": 2.5, "Fr–Se": 3.63}, "neighbours": {"Fr": "6 Se at 3.63 to 3.86 Å and 2 Zn at 3.69 Å", "Zn": "4 Se at 2.50 Å [ZnSe₄ tetrahedron, angles 97 to 118°]", "Se": "2 Zn at 2.50 Å (83° apart) and 6 Fr at 3.63 to 3.86 Å"}, "shortest_distances_of_other_pairs_Å": {"Zn–Zn": 3.34}, "lowest_mixture_of_other_formulas": [{"formula": "Fr2Zn3Se4", "space_group": "Ibam", "share_of_atoms": 0.6, "formation_energy_eV_per_atom": -1.077, "structure_is_by_analogy": true}, {"formula": "Fr2Se", "space_group": "Pnma", "share_of_atoms": 0.4, "formation_energy_eV_per_atom": -1.234, "structure_is_by_analogy": true}], "energy_above_that_mixture_meV_per_atom": -59}, "notes_on_the_results": {"notes": ["Through its 4 Se, Zn shares edges with 2 Zn. That count leaves out Fr.", "The formation energy is relative to bcc Fr (a calculated form, as the solid has never been made), hcp Zn and trigonal Se.", "The relaxed crystal is itself among the listed phases, one built by analogy with a form of K₂ZnSe₂.", "No moments survive from a start with parallel spins.", "The band gap is indirect, from a point near k = (0, 0.84, 0.26) to Γ. The least direct gap lies at Γ. Here k is in the reciprocal axes of the conventional cell."]}, "run_times": {"relaxation_and_ground_state": ["The learned potential PET-MAD, first guess at the structure, which DFT may not use (10 atoms): 11 s on 4 vCPUs (AMD EPYC).", "r²SCAN+rVV10 single point, 2 runs (10 atoms): 37 s (16 k-points) and 96 s (32 k-points, spin-polarised) on 4 vCPUs (Intel Xeon).", "r²SCAN+rVV10 relaxation (10 atoms, 32 k-points, 10 steps): 2.7 min on 4 vCPUs (AMD EPYC).", "r²SCAN+rVV10 relaxation (10 atoms, 120 k-points, 2 steps): 15 s on 16 vCPUs (AMD EPYC).", "r²SCAN+rVV10 single point with band energies (10 atoms, 32 k-points, bands at 61 k-points): 24 s on 16 vCPUs (Intel Xeon).", "r²SCAN+rVV10 single point with band energies, 2 runs (10 atoms, 32 k-points): 26 s (bands at 29 k-points) and 29 s (bands at 10 k-points) on 4 vCPUs (AMD EPYC).", "r²SCAN+rVV10+SOC single point with band energies (10 atoms, 16 k-points, bands at 12 k-points): 71 s on 16 vCPUs (Intel Xeon).", "Together these used 53 vCPU-minutes."]}}